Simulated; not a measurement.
{"property": "local vibrational modes of a defect", "host": "zinc-blende GaAs", "formula": "GaAs", "defect": "As on a site of Ga paired with Be on a site of Ga", "symbol": "As_Ga–Be_Ga", "charge": "+1", "space_group_of_the_host": "F-43m", "series": ["Local modes of Be on a site of Ga paired with another defect, in zinc-blende GaAs", "Local modes of As_Ga–Be_Ga in zinc-blende GaAs, by charge", "Local modes of As_Ga–Be_Ga(+1) across hosts"], "method": "Every value is calculated by DFT, and not measured, in the plane-wave PAW program VASP 6.6.1, and is in the meta-GGA r²SCAN unless it's under another method's name. The cell has 64 sites, on the lattice of r²SCAN in our DFT code, with a shifted 2×2×2 k-mesh, a cutoff of 500 eV and the PAW files As_GW, Be and Ga_d_GW. Its charge has a uniform background, and its forces no correction for that. Each run began with a rough one in PBEsol, from neutral atoms, whose mismatch in charge can set off a BRMIX warning there. The form and spin that it starts from were the lowest at this charge in HSE06, in a search of many sites, shapes and spins in our DFT code, on an earlier build, in which this charge is stable for some Fermi levels. That leaves out states whose carrier spreads into the host's bands. Such a search misses a lower form in about 4% of cases. r²SCAN relaxed that start, and moved the light atom (Be#1) by ±0.02 Å along three axes. The other force constants began as the perfect supercell's in r²SCAN, with guessed springs for new bonds. Those that a local mode needs were then calculated, by further moves along it, until at least 95% of it lay along calculated moves. That analysis is by our own code. To compare methods, r²SCAN, the screened hybrid HSE06 and the GGAs PBEsol and RPBE were each set to relax the defect in a cell of 64 sites with one k-point, and to move it there along the highest of those modes, up to three (only the highest of a degenerate set), allowing for a small change in their shape. All keep that one lattice. Each method's own would change its values. There is no dispersion term, spin–orbit coupling, temperature or zero-point expansion of the lattice.", "lab_check": "For modes of heavier atoms, r²SCAN passed a check against 45 measured lines in semiconductors, with none in an oxide. It found no mode for one. Its harmonic values of the rest were 2.0% off on average and 9% at worst, and its changes between defects in one host were 8% off, with the right sign in 269 of the 270 that were over 3%. HSE06 was about 2% off, and PBEsol and RPBE 3 to 4% too low. Over both H and heavier atoms, 45 isotope shifts were 4.6% off. Most of the measured lines were read in abstracts, reviews and tables, and no mode in a gap of the host's bands was among them.", "known_error": "No larger cell was tried in this host. In silicon, a cell of this size with this k-mesh mostly gave wavenumbers up to 3% lower than one of 216 sites, and another structure for H beside Pt or Ag. Harder PAW files at 950 eV changed 115 defects' modes by 0.5% on average and 7% at most. Moving every atom changed three defects' by at most 0.2%. A mode near a band's edge can count as local in one cell and not in another, and one can be missed if it's weakly localised, above all in a gap, or if it lies mostly on a displaced neighbour. Under 1,000 cm⁻¹ HSE06's values, which come from its forces, are now and then rough. ", "definitions": "A local mode here lies outside the perfect crystal's phonon bands (over 1% above their top, or in a gap and 2.5% clear of them), and has at least 30% of its kinetic energy on the light atoms and their neighbours. The defect's other atoms may have modes of their own, which are given apart, and only where they were calculated and lie over 2% above the bands. The point group is that of the atoms within about 3 Å of the defect, to 0.05 Å. Modes that it makes degenerate are given as one, at their mean, since the cell's shape and its k-points can split them, and can lower the point group too. Wavenumbers are harmonic unless they're called anharmonic, and are for each element's commonest isotope. Whether a mode shows in infrared absorption or Raman scattering isn't calculated. A light atom's force constants and own wavenumbers are with every other atom held, along its three principal axes, and aren't lines of a spectrum. Its quartiles are those of the wavenumbers among which its kinetic energy along that axis is shared once all atoms move. Inside the host's bands these are rough, since they rest mostly on the perfect crystal's force constants, and are no sharp lines. A small v is a vacancy.", "structure_in_r²SCAN": {"shape": "One As lies on a 4-fold site of Ga, with 4 As at 2.49 to 2.50 Å. One Be lies on a 4-fold site of Ga, with 4 As at 2.27 to 2.35 Å. Those two atoms are 3.99 Å apart.", "point_group": "Cs", "atoms_Å": {"Be#1": "0.000 0.000 0.000", "As#2": "1.332 -1.271 -1.329", "As#3": "-1.329 -1.271 1.332", "As#4": "1.301 1.390 1.300", "As#5": "-1.327 1.406 -1.327", "As#6": "-2.818 0.070 -2.818"}, "largest_force_left_eV/Å": 0.005}, "electrons_in_r²SCAN": {"net_spin_μB": 0, "least_gap_within_one_spin_at_the_k_point_eV": 0.84, "energies_of_other_net_spins_above_it_unrelaxed_with_64_sites_and_one_k_point_eV": {"2 μB": 0.87}}, "top_of_the_host's_phonon_bands_in_r²SCAN": "285 cm⁻¹, from the force constants of a perfect cell of 216 sites. Those lack the long-range field of the longest longitudinal optical waves, which may lie higher, or in a gap. Without that field a gap among the optical bands can also close, and a mode in it then isn't listed.", "local_modes": [{"r²SCAN_wavenumber_cm⁻¹": 496, "degeneracy": 1, "lies": "74% above the host's phonon bands", "shares_of_its_kinetic_energy": {"Be#1": 0.93, "As#2": 0.03, "As#3": 0.03}, "moves_for_a_longest_of_1": {"Be#1": "-0.71 0.00 0.71", "As#2": "0.04 -0.03 -0.04", "As#3": "0.04 0.03 -0.04"}, "changes_of_bonds_with_those_moves": {"Be#1–As#2": 0.89, "Be#1–As#3": -0.89}, "direction_of_Be#1's_move": "0° from a ⟨110⟩ direction", "by_method_with_64_sites_and_one_k_point_cm⁻¹": {"r²SCAN": 508, "HSE06": 520, "PBEsol": 511, "RPBE": 537}, "methods'_range_as_%_of_their_mean": 5.6}, {"r²SCAN_wavenumber_cm⁻¹": 478, "degeneracy": 1, "lies": "68% above the host's phonon bands", "shares_of_its_kinetic_energy": {"Be#1": 0.93, "As#4": 0.02}, "moves_for_a_longest_of_1": {"Be#1": "-0.17 -0.97 -0.17", "As#4": "0.03 0.04 0.03"}, "changes_of_bonds_with_those_moves": {"Be#1–As#2": -0.59, "Be#1–As#3": -0.59, "Be#1–As#4": 0.83, "Be#1–As#5": 0.42}, "direction_of_Be#1's_move": "14° from a ⟨100⟩ direction", "by_method_with_64_sites_and_one_k_point_cm⁻¹": {"r²SCAN": 481, "HSE06": 495, "PBEsol": 481, "RPBE": 512}, "methods'_range_as_%_of_their_mean": 6.5}, {"r²SCAN_wavenumber_cm⁻¹": 420, "degeneracy": 1, "lies": "47% above the host's phonon bands", "shares_of_its_kinetic_energy": {"Be#1": 0.93, "As#5": 0.03, "As#4": 0.03}, "moves_for_a_longest_of_1": {"Be#1": "0.69 -0.23 0.69", "As#4": "-0.04 -0.02 -0.04", "As#5": "-0.03 0.04 -0.03"}, "changes_of_bonds_with_those_moves": {"Be#1–As#2": -0.15, "Be#1–As#3": -0.15, "Be#1–As#4": -0.69, "Be#1–As#5": 0.98}, "direction_of_Be#1's_move": "14° from a ⟨110⟩ direction", "by_method_with_64_sites_and_one_k_point_cm⁻¹": {"r²SCAN": 412, "HSE06": 426, "PBEsol": 417, "RPBE": 441}, "methods'_range_as_%_of_their_mean": 6.8}], "light_atoms_in_r²SCAN": [{"atom": "Be#1", "neighbours_Å": {"As#2": 2.271, "As#3": 2.271, "As#4": 2.305, "As#5": 2.345}, "principal_axes": [{"axis": "0.71 0.00 -0.71", "force_constant_eV/Å²": 7.66, "own_wavenumber_cm⁻¹": 481, "quartiles_cm⁻¹": [500, 500, 500]}, {"axis": "-0.18 -0.97 -0.17", "force_constant_eV/Å²": 7.11, "own_wavenumber_cm⁻¹": 463, "quartiles_cm⁻¹": [480, 480, 480]}, {"axis": "0.68 -0.25 0.68", "force_constant_eV/Å²": 5.48, "own_wavenumber_cm⁻¹": 407, "quartiles_cm⁻¹": [420, 420, 420]}]}], "bonds_by_method_with_64_sites_and_one_k_point_Å": {"mean from Be#1 to As#2, As#3, As#4 and As#5": {"r²SCAN": 2.296, "HSE06": 2.289, "PBEsol": 2.283, "RPBE": 2.267}}, "host_crystal": {"primitive_cell_Å": ["2.8340 -2.8341 0.0000", "-2.8340 0.0000 -2.8340", "2.8340 2.8341 0.0000"], "supercell_matrices": {"64 sites": [[2, 4, 2], [2, 0, 2], [2, 0, -2]]}}, "run_times": ["r²SCAN relaxation, force constants and local modes, in VASP, in the small cell, on a 2×2×2 k-mesh (64 atoms): 2,288 s on 32 vCPUs (AMD EPYC).", "r²SCAN relaxation and displacements, in VASP, in the small cell (64 atoms): 1,134 s on 16 vCPUs (AMD EPYC).", "HSE06 relaxation and displacements, in VASP, in the small cell (64 atoms): 1,552 s on 32 vCPUs (AMD EPYC).", "PBEsol relaxation and displacements, in VASP, in the small cell (64 atoms): 442 s on 16 vCPUs (AMD EPYC).", "RPBE relaxation and displacements, in VASP, in the small cell (64 atoms): 568 s on 16 vCPUs (AMD EPYC).", "r²SCAN single point at another spin, in VASP, in the small cell (64 atoms): 115 s on 32 vCPUs (AMD EPYC)."]}